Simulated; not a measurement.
{"property": "binding of a point defect to a dislocation", "host": "Pt", "host_structure": "fcc", "dislocation": "1/2⟨110⟩ edge dislocation", "burgers_vector": "1/2⟨110⟩, 2.77 Å long", "line": "⟨112⟩", "glide_plane": "{111}", "defect": "Mo in place of Pt", "series": ["Substitutes for Pt, and its vacancy, at the 1/2⟨110⟩ edge dislocation in Pt, by defect", "Mo in place of Pt at the dislocations of Pt, by dislocation", "Substitutional Mo at the 1/2⟨110⟩ edge dislocation in fcc elements, by host"], "definition": "The defect's energy in the perfect crystal less that at its best place found at the core, each over the same cell without it, so that a positive value means attraction. The defect is defined by the atoms added and removed, and may take any shape.", "cell": "A periodic cell of 744 atoms, 9.6 Å long along the line, has two straight dislocations of opposite sign. Each lies 25 Å from the nearest other, and the cell was strained to cancel its mean normal stresses across the line, which leaves shear stresses of up to 0.5 GPa. Like dislocations repeat every 43 Å on a glide plane, which makes a split or spread core narrower than a lone one. One dislocation takes the defect.", "method": "Plane-wave PAW DFT in our DFT code, at 0 K, with no vibrations or spin–orbit coupling. Every run has a cutoff of 330 eV (the middle of its fade, and below the program's default for many elements), with our DFT code's larger frozen core for Pt, and Gaussian smearing of 0.25 eV. PBEsol relaxed the structures, at its own lattice. The values in r²SCAN and RPBE are single points on those, scaled to each one's own volume. Each supercell's energy follows our DFT code's search for lower electronic states, magnetic ones included. The reference is a perfect supercell of 288 atoms with the same length along the line. Forces are under 0.02 eV/Å, with the atoms over 11 Å across the line from the defect held, on a 1×1×2 k-mesh that is shifted by a quarter step. Half-shifted meshes of 2×2×7 and 3×3×7 in the two cells, run from the same moments with no new search, change PBEsol's binding by +0.01 eV, which is added to each method's value. They also decide between places within 0.08 eV.", "search": "At the core the learned potential PET-MAD made 47 relaxations, from unlike sites and from random leaps. DFT relaxed 6 structures: the lowest of those and some sites picked for their strain or bonding. The perfect crystal was searched likewise, with 1 in DFT.", "known_errors": "This kind of calculation narrowly missed its check against measurements. r²SCAN gave 9 of 13 bindings within a factor of 1.5 (median error 18%), while H in Al, N in Fe, O in Ta and Ag in Al were 36 to 70% too weak. Differences between like cases had 13 of 16 signs right, but a median error of 53%, where 50% was allowed. That covers only the hosts Al, Fe, Ni, Cu, Ag, Ta and W. In a test with embedded-atom potentials, this cell bound a vacancy 16% more strongly in Al and 26% more strongly in Cu than a cell over twice as wide. In 5 DFT repeats, a line at least half as long again changed the binding by 0.015 eV (3%) on average. In 11 random cases, a search twice as wide and from another seed changed none by over 0.03 eV (3%). On nine bindings in Al, Cu, Mo and W, eight of them in smaller cells, r²SCAN in VASP differed by 0.012 eV (2%) on average, and by at most 0.035 eV (9%). On 27 in Al, Nb and Ta it differed by 0.029 eV (4%) on average, and most for Fe, whose moments differed too: by 0.12 eV (14%) in Ta, and by 0.23 eV in Nb, where our DFT code found no binding. In 58 tests of r²SCAN, PBEsol and RPBE on small cells, these settings gave forces within 0.5% of those at 600 eV with the default cores.", "doubts": ["Some of these results are doubtful; see the notes after them."], "binding_energy_eV": {"PBEsol": -0.06, "r²SCAN": -0.06, "RPBE": -0.06}, "agreement": "All find repulsion. They span 0.00 eV, or 0% of their mean size.", "by_place": {"about": "PBEsol's binding at each unlike place that it relaxed, on the relaxations' mesh, plus the finer meshes' change of the best place's binding. So the other rows can be 0.1 eV off.", "columns": ["x from the core's middle (Å)", "y", "the clean site's volume (% over the crystal's)", "nearest atoms", "binding (eV)"], "rows": [[-0.5, 5.6, 3.2, "12 Pt at 2.70–2.85 Å", -0.06], [7.8, -12.2, -0.1, "12 Pt at 2.72–2.75 Å", -0.03, "between the dislocations"], [-0.5, 1.3, 8.3, "12 Pt at 2.64–2.95 Å", -0.13], [-4.5, -3.2, -1.2, "12 Pt at 2.66–2.76 Å", -0.16], [-3.1, -1.0, -1.6, "11 Pt at 2.60–2.76 Å", -0.33], [3.5, -1.0, -1.5, "11 Pt at 2.60–2.76 Å", -0.33]]}, "structures_in_PBEsol": {"about": "Of the main states. Atoms are given in Å from the guest, with z along the line, and at the core y normal to {111}. The crystal's nearest neighbours are 2.77 Å apart. A Löwdin charge depends on its basis, and suits only a comparison of the two places.", "clean_core": {"atoms_unlike_the_crystal's_by_common_neighbour_analysis_in_4.80_ang_of_line": {"hcp": 6, "other": 8}}, "at_the_core": {"ang_from_the_core's_middle": 5.7, "side": "away from the extra half-plane (stretched)", "clean_site's_Voronoi_volume_percent_over_the_crystal's": 3.2, "nearest_atoms": "12 Pt at 2.70–2.85 Å", "ang_off_its_site": 0.01, "host_atoms_that_moved_over_0.3_bonds": 0, "Lowdin_charge_e": 0.24, "moment_added_to_the_cell_muB": 0.0, "atoms": ["Mo 0.00 0.00 0.00", "Pt -1.48 -2.14 -0.71", "Pt 1.44 -2.17 -0.70", "Pt 1.41 2.21 0.74", "Pt -0.03 -2.16 1.66", "Pt -1.38 2.23 0.74", "Pt 0.02 2.20 -1.63", "Pt 1.42 -0.01 -2.37", "Pt -1.43 0.03 2.36", "Pt 1.42 0.00 2.37", "Pt -1.43 0.02 -2.37", "Pt 2.84 0.03 -0.01", "Pt -2.84 0.09 -0.02", "Pt -0.03 -2.21 -3.14", "Pt 0.02 2.24 3.17", "Pt 2.88 2.26 -1.67", "Pt -2.85 2.30 -1.68", "Pt -3.03 -2.10 1.65", "Pt 3.00 -2.15 1.67"]}, "in_the_perfect_crystal": {"nearest_atoms": "12 Pt at 2.73 Å", "ang_off_its_site": 0.0, "host_atoms_that_moved_over_0.3_bonds": 0, "Lowdin_charge_e": 0.21, "moment_added_to_the_cell_muB": 0.0, "atoms": ["Mo 0.00 0.00 0.00", "Pt 0.00 2.23 -1.57", "Pt 0.00 -2.23 1.57", "Pt 1.36 -2.23 -0.79", "Pt -1.37 -2.23 -0.79", "Pt 2.73 0.00 0.00", "Pt -1.37 2.23 0.79", "Pt 1.37 2.23 0.79", "Pt -2.73 0.00 0.00", "Pt 1.36 0.00 -2.37", "Pt -1.37 0.00 2.37", "Pt 1.37 0.00 2.37", "Pt -1.37 0.00 -2.37", "Pt -2.78 2.27 -1.60", "Pt 2.78 2.27 -1.61", "Pt 2.78 -2.27 1.61", "Pt -2.78 -2.27 1.61", "Pt 0.00 -2.27 -3.22", "Pt 0.00 2.27 3.22"]}}, "notes_on_the_results": {"doubts": ["The defect is hardly bound or is repelled, so the value is only that of the best place tried, 6 Å from the core's middle, and would tend to zero farther out."]}, "run_times": ["PBEsol relaxation of the host alone in the dipole's cell, with a search for lower electronic states, in our DFT code (744 atoms): 290 s on one H100.", "a search of a defect's sites and shapes, with the learned potential PET-MAD, 2 runs (288 to 744 atoms): 98 to 202 s each on 16 vCPUs (Intel Xeon).", "PBEsol relaxation of the defect in the dipole's cell, with a search for lower electronic states, in our DFT code, 6 runs (744 atoms): 231 to 237 s each on one H100.", "PBEsol single point of the host alone in the dipole's cell, on a finer mesh, in our DFT code (744 atoms): 273 s on one H100.", "PBEsol single point of the defect in the dipole's cell, on a finer mesh, in our DFT code, 2 runs (744 atoms): 263 to 267 s each on one H100.", "r²SCAN single point of the defect in the dipole's cell, with a search for lower electronic states, in our DFT code (744 atoms): 407 s on one H100.", "r²SCAN single point of the host alone in the dipole's cell, with a search for lower electronic states, in our DFT code (744 atoms): 395 s on one H100.", "RPBE single point of the defect in the dipole's cell, with a search for lower electronic states, in our DFT code (744 atoms): 220 s on one H100.", "RPBE single point of the host alone in the dipole's cell, with a search for lower electronic states, in our DFT code (744 atoms): 213 s on one H100.", "PBEsol relaxation of the host alone in the perfect supercell, with a search for lower electronic states, in our DFT code (288 atoms): 32 s on one H100.", "PBEsol relaxation of the defect in the perfect supercell, with a search for lower electronic states, in our DFT code (288 atoms): 35 s on one H100.", "PBEsol single point of the host alone in the perfect supercell, on a finer mesh, in our DFT code (288 atoms): 36 s on one H100.", "PBEsol single point of the defect in the perfect supercell, on a finer mesh, in our DFT code (288 atoms): 33 s on one H100.", "r²SCAN single point of the defect in the perfect supercell, with a search for lower electronic states, in our DFT code (288 atoms): 55 s on one H100.", "r²SCAN single point of the host alone in the perfect supercell, with a search for lower electronic states, in our DFT code (288 atoms): 52 s on one H100.", "RPBE single point of the defect in the perfect supercell, with a search for lower electronic states, in our DFT code (288 atoms): 30 s on one H100.", "RPBE single point of the host alone in the perfect supercell, with a search for lower electronic states, in our DFT code (288 atoms): 32 s on one H100."]}